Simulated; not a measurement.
{"material": "P6₃/mmc Zr(0001) on Pa-3 FeS₂(100)", "family": "metals on semiconductors and insulators", "design": {"substrate": "FeS2", "film": "Zr", "fit": 1}, "method": "One abrupt interface between two stoichiometric slabs in vacuum, at 0 K, with the film strained to the substrate. Indices are on the axes of each space group's standard setting. Each crystal was relaxed beforehand in r²SCAN+rVV10 in VASP. The learned potential PET-MAD ranked its faces and endings, and with D3 chose the arrangement, and but for magnetic metals and some other magnets set the film's thinning and inner displacements and each slab's far face, which DFT holds as they are. r²SCAN+rVV10 in our DFT code (PAW, 480 eV, dipole correction) relaxed up to 6 Å on each side of the interface, and the same atoms of each slab alone, for up to three pairs of endings. The values are those of the pair with the highest work of separation less the cost of its two cuts, which is the potential's less what the bare slabs gain in DFT. Band edges are those of the unstrained bulk crystals in HSE06, plus any spin–orbit shift from r²SCAN in VASP, lined up by the atoms' potentials in each slab's middle, and followed to the interface along any field there.", "check_against_measurements": {"summary": "The barriers were compared with published measurements on 249 pairs, whatever face was measured and with a pair's two barriers related by its measured gap, and were 0.45 eV off for electrons and 0.53 for holes (root mean square), with the largest misses on wide gaps. Their differences between two substrates under one metal beat predicting none, though for electrons only narrowly without the gaps of over 5 eV, but those between two metals on one substrate didn't: they were 0.44 eV off against 0.38, though 70% of those measured at 0.2 eV or more had the right sign. The works were compared with those of 62 pairs, mostly from liquid drops on ceramics or glass and then raised by 28% (the median by which the solid metals' calculated surface energies exceed their liquids' measured surface tensions), and were 0.76 J/m² too high on average, most of all on nitrides, SiC and diamond, and their differences were worse than predicting none (1.04 against 0.54 J/m²). The dipole is unchecked. Where two metals' barriers were calculated to differ by 0.65 eV or more, the measured difference was typically a third of that, so a ranking of metals is the calculation's, and may not hold in real contacts. The 25 electron barriers that were calculated at 0.6 eV or less, with 1.5 eV or more for holes, were 0.5 eV too low on average. About a fifth of the library was added after this comparison: most of its magnets, ordered alloys and semimetals, every crystal of over 24 atoms, and those with Pr, Nd or a noble gas. Eleven electron barriers with those metals, seven of them Cr's, were then 0.77 eV off, or 0.43 without Cr on BN, which was 2.2 eV too low. Three more were stopped unfinished.", "properties": {"electron barrier": {"bar": "missed, with an error in a change of substrate of 0.63 eV, against a bar of 0.40 and 1.31 for predicting no change", "least_change_taken_as_resolved": "0.65 eV"}, "hole barrier": {"bar": "missed, with an error in a change of substrate of 0.80 eV, against a bar of 0.40 and 1.71 for predicting no change", "least_change_taken_as_resolved": "0.8 eV"}}, "failed": {"a barrier's change between two metals on one substrate": "an error of 0.44 eV, against a bar of 0.40 and 0.38 for predicting no change", "work of separation": "an error in a change of 1.04 J/m², against a bar of 0.45 and 0.54 for predicting no change"}}, "known_limit": "Against measurements of liquid metals on crystals with a gap, this method's works of separation did worse than predicting no change. They are those of ideal, clean faces, and can be many times the measured ones, above all on diamond, SiC and nitrides.", "warnings": ["Nothing tests how far the two crystals would react in time, or whether this interface could be grown. Other faces, endings or oxygen contents can give very different values."], "caution": "Some of these results are doubtful; see the notes after them.", "substrate": {"formula": "FeS2", "space_group": "Pa-3", "lattice_lengths_A": [5.389, 5.389, 5.389], "face": "(100)", "cells_in_the_ending": 1, "outer_planes_before_relaxing": "S₂, Fe₂ at 0.6 Å, S₂ at 1.2 Å, S₂ at 2.7 Å", "on_the_relaxed_bare_face": "each element's outermost atom lies at a depth of 0.0 Å for S and 0.7 Å for Fe", "hse06_gap_eV": 2.24, "r2scan_rvv10_gap_without_spin_orbit_coupling_eV": 0.92, "spin_orbit_coupling_included": false, "bare_ionisation_energy_eV": 6.44, "bare_electron_affinity_eV": 4.21}, "film": {"formula": "Zr", "space_group": "P6_3/mmc", "lattice_lengths_A": [3.236, 3.236, 5.14], "face": "(0001)", "cells_in_the_ending": 1, "outer_planes_before_relaxing": "Zr, Zr at 2.6 Å", "note": "The lattice lengths are the unstrained crystal's, and the bare levels the strained film's.", "bare_work_function_eV": 4.42}, "fit": "10 cells of Zr(0001) on 3 of FeS₂(100), with [1-100] along [010], in 87.1 Å² and 212 atoms; the film is strained by −0.1% and −3.9% in the plane and +1.2% along its normal", "values": {"electron_barrier_eV": 0.41, "hole_barrier_eV": 1.83, "work_of_separation_J_per_m2": 3.45, "shortest_distance_across_A": 2.43, "interface_dipole_eV": -0.19}, "standard_errors": {}, "definitions": {"electron_barrier_eV": "The substrate's conduction edge less the Fermi level.", "hole_barrier_eV": "The Fermi level less the substrate's valence edge.", "work_of_separation_J_per_m2": "The energy to part the interface into two relaxed slabs, with the film still strained.", "shortest_distance_across_A": "The shortest distance between an atom of the substrate and one of the film.", "interface_dipole_eV": "How far joining raises the film's levels against the substrate's, from where a common vacuum level puts them."}, "search": ["the learned potential PET-MAD, with D3's dispersion, relaxed 32 placings, and has a work of separation of 3.62 J/m² for this one", "FeS₂ ends, before relaxing and in one cell of its face, in S₂, Fe₂ at 0.6 Å, S₂ at 1.2 Å, S₂ at 2.7 Å", "Zr ends, before relaxing and in one cell of its face, in Zr, Zr at 2.6 Å"], "other_endings": [], "bonding": "shortest distance across 2.43 Å (Zr–S, the film's atom first); contacts within 1.17 times their covalent radii and 0.7 Å of both atoms' shortest: Zr–S 31.0 per nm² at 2.43–3.23 Å, Zr–Fe 14.9 per nm² at 2.44–3.20 Å", "structure": {"cell_A": [[5.389, 0.0, 0.0], [0.0, 16.168, 0.0], [0.0, 0.0, 50.4]], "symbols": "S S Fe Fe S S S S Fe Fe S S S S Fe Fe S S S S Fe Fe S S S S Fe Fe S S S S Fe Fe S S S S Fe Fe S S S S Fe Fe S S S S Fe Fe S S S S Fe Fe S S S S Fe Fe S S S S Fe Fe S S S S Fe Fe S S S S Fe Fe S S S S Fe Fe S S S S Fe Fe S S S S Fe Fe S S S S Fe Fe S S S S Fe Fe S S S S Fe Fe S S S S Fe Fe S S S S Fe Fe S S S S Fe Fe S S S S Fe Fe S S S S Fe Fe S S S S Fe Fe S S S S Fe Fe S S Zr Zr Zr Zr Zr Zr Zr Zr Zr Zr Zr Zr Zr Zr Zr Zr Zr Zr Zr Zr Zr Zr Zr Zr Zr Zr Zr Zr Zr Zr Zr Zr Zr Zr Zr Zr Zr Zr Zr Zr Zr Zr Zr Zr Zr Zr Zr Zr Zr Zr", "substrate_atoms": 162, "positions_from_the_learned_potential_A": [[3.34, 4.75, 7.7], [4.74, 2.06, 7.69], [5.34, 0.07, 8.41], [2.74, 2.76, 8.41], [2.06, 0.66, 8.83], [0.63, 3.36, 8.83], [3.32, 3.32, 10.37], [4.77, 0.63, 10.37], [5.38, 2.69, 10.98], [2.7, 16.16, 10.98], [2.07, 2.06, 11.59], [0.63, 4.76, 11.59], [3.31, 4.77, 13.04], [4.77, 2.08, 13.04], [0.0, 0.0, 13.66], [2.69, 2.69, 13.66], [2.08, 0.62, 14.28], [0.62, 3.31, 14.28], [3.31, 3.31, 15.73], [4.77, 0.62, 15.73], [0.0, 2.69, 16.35], [2.69, 0.0, 16.35], [2.08, 2.08, 16.97], [0.62, 4.77, 16.97], [3.31, 4.77, 18.43], [4.77, 2.08, 18.43], [0.0, 0.0, 19.05], [2.69, 2.69, 19.05], [2.08, 0.62, 19.66], [0.62, 3.31, 19.66], [3.31, 3.31, 21.12], [4.77, 0.62, 21.12], [0.0, 2.69, 21.74], [2.69, 0.0, 21.74], [2.08, 2.08, 22.36], [0.62, 4.77, 22.36], [3.31, 4.77, 23.82], [4.77, 2.08, 23.82], [0.0, 0.0, 24.43], [2.69, 2.69, 24.43], [2.08, 0.62, 25.05], [0.62, 3.31, 25.05], [3.3, 3.31, 26.52], [4.78, 0.63, 26.52], [5.37, 2.69, 27.15], [2.71, 0.01, 27.14], [2.03, 2.08, 27.78], [0.65, 4.79, 27.79], [3.42, 4.71, 29.18], [4.65, 1.96, 29.21], [5.38, 16.06, 29.87], [2.67, 2.7, 29.89], [1.72, 0.94, 30.73], [0.81, 3.75, 30.76], [3.34, 10.14, 7.7], [4.74, 7.45, 7.69], [5.34, 5.45, 8.41], [2.74, 8.15, 8.41], [2.06, 6.05, 8.83], [0.63, 8.75, 8.83], [3.32, 8.71, 10.37], [4.77, 6.02, 10.37], [5.38, 8.08, 10.98], [2.7, 5.38, 10.98], [2.07, 7.45, 11.59], [0.63, 10.15, 11.59], [3.31, 10.16, 13.04], [4.77, 7.46, 13.04], [0.0, 5.39, 13.66], [2.69, 8.08, 13.66], [2.08, 6.01, 14.28], [0.62, 8.7, 14.28], [3.31, 8.7, 15.73], [4.77, 6.01, 15.73], [0.0, 8.08, 16.35], [2.69, 5.39, 16.35], [2.08, 7.46, 16.97], [0.62, 10.16, 16.97], [3.31, 10.16, 18.43], [4.77, 7.46, 18.43], [0.0, 5.39, 19.05], [2.69, 8.08, 19.05], [2.08, 6.01, 19.66], [0.62, 8.7, 19.66], [3.31, 8.7, 21.12], [4.77, 6.01, 21.12], [0.0, 8.08, 21.74], [2.69, 5.39, 21.74], [2.08, 7.46, 22.36], [0.62, 10.16, 22.36], [3.31, 10.16, 23.82], [4.77, 7.46, 23.82], [0.0, 5.39, 24.43], [2.69, 8.08, 24.43], [2.08, 6.01, 25.05], [0.62, 8.7, 25.05], [3.3, 8.7, 26.49], [4.78, 6.0, 26.52], [5.38, 8.1, 27.13], [2.7, 5.4, 27.15], [2.04, 7.49, 27.77], [0.63, 10.16, 27.67], [3.39, 10.17, 29.13], [4.66, 7.45, 29.17], [5.38, 5.52, 29.88], [2.69, 8.28, 29.83], [1.99, 6.49, 30.82], [0.65, 9.13, 30.62], [3.34, 15.53, 7.7], [4.74, 12.84, 7.69], [5.34, 10.84, 8.41], [2.74, 13.54, 8.41], [2.06, 11.44, 8.83], [0.63, 14.14, 8.83], [3.32, 14.1, 10.37], [4.77, 11.41, 10.37], [5.38, 13.47, 10.98], [2.7, 10.77, 10.98], [2.07, 12.84, 11.59], [0.63, 15.54, 11.59], [3.31, 15.55, 13.04], [4.77, 12.85, 13.04], [0.0, 10.78, 13.66], [2.69, 13.47, 13.66], [2.08, 11.4, 14.28], [0.62, 14.09, 14.28], [3.31, 14.09, 15.73], [4.77, 11.4, 15.73], [0.0, 13.47, 16.35], [2.69, 10.78, 16.35], [2.08, 12.85, 16.97], [0.62, 15.55, 16.97], [3.31, 15.55, 18.43], [4.77, 12.85, 18.43], [0.0, 10.78, 19.05], [2.69, 13.47, 19.05], [2.08, 11.4, 19.66], [0.62, 14.09, 19.66], [3.31, 14.09, 21.12], [4.77, 11.4, 21.12], [0.0, 13.47, 21.74], [2.69, 10.78, 21.74], [2.08, 12.85, 22.36], [0.62, 15.55, 22.36], [3.31, 15.55, 23.82], [4.77, 12.85, 23.82], [0.0, 10.78, 24.43], [2.69, 13.47, 24.43], [2.08, 11.4, 25.05], [0.62, 14.09, 25.05], [3.32, 14.12, 26.47], [4.76, 11.41, 26.46], [0.0, 13.49, 27.09], [2.7, 10.78, 27.07], [2.05, 12.86, 27.62], [0.66, 15.54, 27.76], [3.41, 15.45, 29.19], [4.69, 12.82, 29.06], [0.02, 10.92, 29.66], [2.7, 13.41, 29.63], [2.02, 11.52, 30.17], [1.0, 14.24, 30.63], [0.62, 15.52, 42.71], [1.4, 13.9, 40.26], [0.57, 15.52, 37.63], [1.43, 13.88, 35.13], [1.31, 15.61, 32.71], [0.62, 2.59, 42.71], [1.4, 0.97, 40.26], [0.57, 2.59, 37.63], [1.47, 1.01, 35.28], [1.47, 2.54, 32.78], [3.31, 0.97, 42.71], [4.1, 15.52, 40.26], [3.26, 0.97, 37.63], [4.06, 15.7, 34.62], [4.11, 1.18, 31.64], [0.62, 5.82, 42.71], [1.4, 4.2, 40.26], [0.57, 5.82, 37.63], [1.49, 4.17, 35.31], [1.0, 5.55, 32.85], [3.31, 4.2, 42.71], [4.1, 2.58, 40.26], [3.26, 4.2, 37.63], [4.22, 2.79, 34.68], [3.72, 4.38, 31.68], [0.62, 9.05, 42.71], [1.4, 7.43, 40.26], [0.57, 9.05, 37.63], [1.38, 7.52, 35.3], [1.71, 8.64, 32.73], [3.31, 7.44, 42.71], [4.1, 5.82, 40.26], [3.26, 7.44, 37.63], [3.92, 5.96, 34.77], [4.34, 7.4, 31.72], [0.62, 12.29, 42.71], [1.4, 10.67, 40.26], [0.57, 12.29, 37.63], [1.46, 10.74, 35.04], [1.25, 12.28, 32.37], [3.31, 10.67, 42.71], [4.1, 9.05, 40.26], [3.26, 10.67, 37.63], [4.18, 9.15, 34.75], [3.98, 10.51, 31.82], [3.31, 13.9, 42.71], [4.1, 12.28, 40.26], [3.26, 13.9, 37.63], [4.09, 12.45, 34.46], [4.06, 14.15, 31.58]], "relaxed_positions_A": [[3.34, 4.75, 7.7], [4.74, 2.06, 7.69], [5.34, 0.07, 8.41], [2.74, 2.76, 8.41], [2.06, 0.66, 8.83], [0.63, 3.36, 8.83], [3.32, 3.32, 10.37], [4.77, 0.63, 10.37], [5.38, 2.69, 10.98], [2.7, 16.16, 10.98], [2.07, 2.06, 11.59], [0.63, 4.76, 11.59], [3.31, 4.77, 13.04], [4.77, 2.08, 13.04], [0.0, 0.0, 13.66], [2.69, 2.69, 13.66], [2.08, 0.62, 14.28], [0.62, 3.31, 14.28], [3.31, 3.31, 15.73], [4.77, 0.62, 15.73], [0.0, 2.69, 16.35], [2.69, 0.0, 16.35], [2.08, 2.08, 16.97], [0.62, 4.77, 16.97], [3.31, 4.77, 18.43], [4.77, 2.08, 18.43], [0.0, 0.0, 19.05], [2.69, 2.69, 19.05], [2.08, 0.62, 19.66], [0.62, 3.31, 19.66], [3.31, 3.31, 21.12], [4.77, 0.62, 21.12], [0.0, 2.69, 21.74], [2.69, 0.0, 21.74], [2.08, 2.08, 22.36], [0.62, 4.77, 22.36], [3.31, 4.77, 23.82], [4.77, 2.08, 23.82], [0.0, 0.0, 24.43], [2.69, 2.69, 24.43], [2.08, 0.62, 25.05], [0.62, 3.31, 25.05], [3.3, 3.3, 26.52], [4.78, 0.62, 26.51], [5.38, 2.68, 27.15], [2.71, -0.01, 27.13], [2.05, 2.07, 27.77], [0.64, 4.77, 27.79], [3.4, 4.69, 29.2], [4.7, 1.98, 29.22], [5.38, 16.08, 29.89], [2.69, 2.67, 29.89], [1.8, 0.89, 30.71], [0.8, 3.68, 30.75], [3.34, 10.14, 7.7], [4.74, 7.45, 7.69], [5.34, 5.45, 8.41], [2.74, 8.15, 8.41], [2.06, 6.05, 8.83], [0.63, 8.75, 8.83], [3.32, 8.71, 10.37], [4.77, 6.02, 10.37], [5.38, 8.08, 10.98], [2.7, 5.38, 10.98], [2.07, 7.45, 11.59], [0.63, 10.15, 11.59], [3.31, 10.16, 13.04], [4.77, 7.46, 13.04], [0.0, 5.39, 13.66], [2.69, 8.08, 13.66], [2.08, 6.01, 14.28], [0.62, 8.7, 14.28], [3.31, 8.7, 15.73], [4.77, 6.01, 15.73], [0.0, 8.08, 16.35], [2.69, 5.39, 16.35], [2.08, 7.46, 16.97], [0.62, 10.16, 16.97], [3.31, 10.16, 18.43], [4.77, 7.46, 18.43], [0.0, 5.39, 19.05], [2.69, 8.08, 19.05], [2.08, 6.01, 19.66], [0.62, 8.7, 19.66], [3.31, 8.7, 21.12], [4.77, 6.01, 21.12], [0.0, 8.08, 21.74], [2.69, 5.39, 21.74], [2.08, 7.46, 22.36], [0.62, 10.16, 22.36], [3.31, 10.16, 23.82], [4.77, 7.46, 23.82], [0.0, 5.39, 24.43], [2.69, 8.08, 24.43], [2.08, 6.01, 25.05], [0.62, 8.7, 25.05], [3.31, 8.69, 26.5], [4.78, 6.0, 26.52], [5.39, 8.09, 27.14], [2.69, 5.39, 27.16], [2.06, 7.47, 27.78], [0.63, 10.16, 27.69], [3.4, 10.12, 29.12], [4.68, 7.43, 29.2], [5.38, 5.47, 29.9], [2.72, 8.23, 29.86], [1.98, 6.46, 30.86], [0.71, 9.07, 30.58], [3.34, 15.53, 7.7], [4.74, 12.84, 7.69], [5.34, 10.84, 8.41], [2.74, 13.54, 8.41], [2.06, 11.44, 8.83], [0.63, 14.14, 8.83], [3.32, 14.1, 10.37], [4.77, 11.41, 10.37], [5.38, 13.47, 10.98], [2.7, 10.77, 10.98], [2.07, 12.84, 11.59], [0.63, 15.54, 11.59], [3.31, 15.55, 13.04], [4.77, 12.85, 13.04], [0.0, 10.78, 13.66], [2.69, 13.47, 13.66], [2.08, 11.4, 14.28], [0.62, 14.09, 14.28], [3.31, 14.09, 15.73], [4.77, 11.4, 15.73], [0.0, 13.47, 16.35], [2.69, 10.78, 16.35], [2.08, 12.85, 16.97], [0.62, 15.55, 16.97], [3.31, 15.55, 18.43], [4.77, 12.85, 18.43], [0.0, 10.78, 19.05], [2.69, 13.47, 19.05], [2.08, 11.4, 19.66], [0.62, 14.09, 19.66], [3.31, 14.09, 21.12], [4.77, 11.4, 21.12], [0.0, 13.47, 21.74], [2.69, 10.78, 21.74], [2.08, 12.85, 22.36], [0.62, 15.55, 22.36], [3.31, 15.55, 23.82], [4.77, 12.85, 23.82], [0.0, 10.78, 24.43], [2.69, 13.47, 24.43], [2.08, 11.4, 25.05], [0.62, 14.09, 25.05], [3.31, 14.11, 26.48], [4.77, 11.4, 26.47], [-0.0, 13.48, 27.11], [2.7, 10.78, 27.09], [2.05, 12.85, 27.67], [0.65, 15.53, 27.76], [3.39, 15.48, 29.2], [4.7, 12.81, 29.12], [-0.0, 10.88, 29.72], [2.71, 13.43, 29.74], [1.92, 11.57, 30.34], [0.95, 14.25, 30.66], [0.58, 15.54, 42.79], [1.37, 13.92, 40.34], [0.54, 15.54, 37.71], [1.33, 13.92, 35.19], [1.37, 15.66, 32.75], [0.58, 2.61, 42.79], [1.37, 0.98, 40.34], [0.54, 2.61, 37.71], [1.39, 1.0, 35.31], [1.5, 2.57, 32.82], [3.28, 0.99, 42.79], [4.06, 15.54, 40.34], [3.23, 0.99, 37.71], [4.03, 15.67, 34.69], [4.16, 1.22, 31.69], [0.58, 5.84, 42.79], [1.37, 4.22, 40.34], [0.54, 5.84, 37.71], [1.42, 4.15, 35.35], [0.93, 5.58, 32.9], [3.28, 4.22, 42.79], [4.06, 2.6, 40.34], [3.23, 4.22, 37.71], [4.17, 2.78, 34.76], [3.66, 4.42, 31.69], [0.58, 9.07, 42.79], [1.37, 7.45, 40.34], [0.54, 9.07, 37.71], [1.3, 7.56, 35.33], [1.69, 8.64, 32.77], [3.28, 7.46, 42.79], [4.06, 5.84, 40.34], [3.23, 7.46, 37.71], [3.91, 6.01, 34.89], [4.33, 7.41, 31.78], [0.58, 12.31, 42.79], [1.37, 10.69, 40.34], [0.54, 12.31, 37.71], [1.39, 10.74, 35.12], [1.21, 12.35, 32.52], [3.28, 10.69, 42.79], [4.06, 9.07, 40.34], [3.23, 10.69, 37.71], [4.11, 9.21, 34.79], [3.85, 10.52, 31.73], [3.28, 13.92, 42.79], [4.06, 12.3, 40.34], [3.23, 13.92, 37.71], [3.99, 12.43, 34.63], [4.06, 14.14, 31.64]], "largest_force_eV_per_A": 0.052}, "notes_on_the_results": {"warnings": ["The joined cell has rearranged, moving an atom of Zr in Zr by 1.3 Å, and another search could end elsewhere."]}, "run_times": ["structure search with the learned potential PET-MAD and D3 (212 atoms): 440 s on 16 vCPUs (AMD EPYC).", "r²SCAN+rVV10 potentials and edges of a bulk crystal in our DFT code (12 atoms): 13 s on 16 vCPUs (AMD EPYC).", "HSE06 band edges of a bulk crystal in our DFT code (12 atoms): 9 s on 16 vCPUs (AMD EPYC).", "r²SCAN+rVV10 relaxation of a slab in our DFT code, 3 runs (50 to 212 atoms): 53 to 1,422 s each on 16 vCPUs (Intel Xeon).", "r²SCAN+rVV10 single point of a slab in our DFT code (212 atoms): 274 s on 60 vCPUs (Intel Xeon).", "r²SCAN+rVV10 single point of a slab in our DFT code, 2 runs (50 to 162 atoms): 18 to 245 s each on 16 vCPUs (Intel Xeon)."]}